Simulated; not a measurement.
{"formula": "AgCo5S8", "space_group": "F-43m", "property": "phonon spectrum", "method": {"name": "harmonic phonons by finite displacements in r²SCAN", "program": "The DFT code for the forces and phonopy 4.13 for the interpolation, with our own scripts for the force constants and sums", "known_error": "In our tests on crystals that r²SCAN makes magnetic metals, the highest optical frequency at Γ, without any longitudinal shift, was typically 4% from the measured one and at worst 19% (12 crystals), but it gave a stable ferromagnet (hcp Co) a large imaginary mode in two programs."}, "notes": ["The force constants are from frozen waves at 3 distinct wavevectors, on a superlattice that is at least 13 Å across.", "The electrons are smeared by 0.15 eV, which weakens any anomaly that comes from the Fermi surface.", "The sums over the modes are given whether or not the crystal survives to each temperature, and leave out anharmonicity, thermal expansion, the electrons' part and the spins' part.", "The k-points can move a metal's low modes far: in our tests a denser mesh raised one by half in one metal, and made a large imaginary one real in another.", "An instability that the Fermi surface causes between the calculated wavevectors could be missed, as could a weak one to a uniform strain.", "The Debye temperature is that of a Debye spectrum with the same mean frequency, and can lie far from the usual one, which rests on the sound waves.", "The dispersion's lines are in the reciprocal axes of the conventional cell, and run from Γ up to the wave that doubles the primitive cell. A point with * is interpolated, which is least sure for the lowest branches, and can make a real mode imaginary.", "The remaining notes are on the crystal's structure and ground state.", "Without a U, r²SCAN can turn an insulating sulfide or selenide with moments into a metal, as r²SCAN did GaV₄S₈ in our tests, though most such metals had no gap in HSE06 either.", "r²SCAN can give a metal moments that are too large, or that the real one lacks, and can choose the wrong order."], "caution": "The crystal's structure or ground state is in some doubt; see the notes after the results.", "values": {"has_imaginary_modes": false, "highest_frequency_cm-1": 432, "optical_frequencies_at_gamma_cm-1": [109, 109, 109, 157, 157, 157, 157, 157, 157, 238, 238, 246, 246, 246, 252, 252, 252, 268, 268, 301, 312, 312, 312, 329, 329, 330, 330, 330, 336, 336, 336, 354, 357, 357, 357, 389, 389, 389, 432], "frequencies_at_zone_boundary_cm-1": {"L": [68, 68, 101, 101, 108, 135, 135, 147, 156, 168, 187, 187, 196, 209, 209, 238, 238, 262, 262, 263, 272, 272, 275, 308, 308, 312, 313, 313, 317, 325, 328, 328, 340, 340, 352, 352, 353, 369, 380, 380, 385, 423], "X": [76, 76, 114, 116, 116, 133, 133, 156, 175, 180, 182, 182, 182, 201, 201, 207, 246, 250, 264, 270, 271, 271, 275, 308, 308, 317, 317, 319, 319, 324, 328, 330, 338, 338, 344, 358, 358, 367, 372, 372, 390, 418]}, "dispersion_cm-1": {"(ζ, 0, 0)": {"ζ = 0": [0, 0, 0, 109, 109, 109, 157, 157, 157, 157, 157, 157, 239, 239, 246, 246, 246, 252, 252, 252, 268, 268, 301, 313, 313, 313, 329, 329, 330, 330, 330, 336, 336, 336, 354, 357, 357, 357, 389, 389, 389, 432], "ζ = 1/2*": [47, 47, 92, 110, 110, 117, 147, 147, 159, 166, 167, 167, 225, 227, 227, 227, 240, 258, 261, 261, 269, 272, 278, 310, 310, 320, 322, 323, 323, 323, 329, 330, 337, 337, 350, 356, 356, 363, 382, 382, 390, 426], "ζ = 1": [76, 76, 114, 116, 116, 133, 133, 156, 175, 180, 182, 182, 182, 201, 201, 207, 246, 250, 264, 270, 271, 271, 275, 308, 308, 317, 317, 319, 319, 324, 328, 330, 338, 338, 344, 358, 358, 367, 372, 372, 390, 418]}, "(ζ, ζ, 0)": {"ζ = 0": [0, 0, 0, 109, 109, 109, 157, 157, 157, 157, 157, 157, 239, 239, 246, 246, 246, 252, 252, 252, 268, 268, 301, 313, 313, 313, 329, 329, 330, 330, 330, 336, 336, 336, 354, 357, 357, 357, 389, 389, 389, 432], "ζ = 1/2*": [68, 69, 102, 104, 113, 138, 139, 149, 156, 156, 169, 183, 205, 219, 223, 230, 233, 260, 263, 265, 270, 272, 273, 309, 310, 312, 319, 320, 320, 323, 327, 327, 336, 341, 351, 351, 355, 367, 379, 380, 388, 422], "ζ = 1": [76, 76, 114, 116, 116, 133, 133, 156, 175, 180, 182, 182, 182, 201, 201, 207, 246, 250, 264, 270, 271, 271, 275, 308, 308, 317, 317, 319, 319, 324, 328, 330, 338, 338, 344, 358, 358, 367, 372, 372, 390, 418]}, "(ζ, ζ, ζ)": {"ζ = 0": [0, 0, 0, 109, 109, 109, 157, 157, 157, 157, 157, 157, 239, 239, 246, 246, 246, 252, 252, 252, 268, 268, 301, 313, 313, 313, 329, 329, 330, 330, 330, 336, 336, 336, 354, 357, 357, 357, 389, 389, 389, 432], "ζ = 1/4*": [41, 41, 80, 107, 107, 118, 147, 147, 152, 164, 170, 170, 226, 226, 230, 241, 241, 257, 258, 258, 270, 270, 285, 311, 311, 316, 321, 321, 324, 327, 329, 329, 338, 338, 354, 355, 355, 363, 385, 385, 388, 427], "ζ = 1/2": [68, 68, 101, 101, 108, 135, 135, 147, 156, 168, 187, 187, 196, 209, 209, 238, 238, 262, 262, 263, 272, 272, 275, 308, 308, 312, 313, 313, 317, 325, 328, 328, 340, 340, 352, 352, 353, 369, 380, 380, 385, 423]}}, "density_of_states": {"bin_width_cm-1": 25, "percent_of_modes": [0, 1, 3, 2, 7, 6, 7, 5, 6, 5, 14, 1, 16, 12, 9, 7, 2, 0]}, "mean_frequency_cm-1": 257, "mean_frequency_by_element_cm-1": {"Ag": 118, "Co": 226, "S": 294}, "debye_temperature_of_the_mean_frequency_K": 493, "widest_gap_cm-1": 28, "branch_groups": [{"branches": 23, "range_cm-1": [0, 301], "kinetic_energy_percent": {"Co": 47, "S": 41, "Ag": 13}}, {"branches": 18, "range_cm-1": [307, 390], "kinetic_energy_percent": {"S": 76, "Co": 23}}, {"branches": 1, "range_cm-1": [418, 432], "kinetic_energy_percent": {"S": 97}}], "zero_point_energy_meV_per_atom": 47.8, "vibrational_free_energy_meV_per_atom": {"50 K": 48, "100 K": 46, "200 K": 35, "298 K": 15, "600 K": -87, "1000 K": -280}, "vibrational_entropy_J_per_K_mol_atoms": {"50 K": 1.3, "100 K": 5.5, "200 K": 15.6, "298 K": 23.7, "600 K": 39.8, "1000 K": 52.3}, "isochoric_heat_capacity_J_per_K_mol_atoms": {"50 K": 3.1, "100 K": 9.9, "200 K": 18.6, "298 K": 21.7, "600 K": 24.1, "1000 K": 24.6}, "isochoric_specific_heat_at_298_K_J_per_g_K": 0.461, "mean_on_site_force_constant_N_per_m": {"Ag": 115, "Co": 201, "S": 176}, "rms_displacement_along_one_axis_at_298_K_Å": {"Ag": 0.091, "Co": 0.073, "S": 0.077}, "rms_displacement_along_one_axis_at_0_K_Å": {"Ag": 0.04, "Co": 0.039, "S": 0.046}}, "structure": {"cell": {"a": 9.583}, "sites": [["Ag", "4a", 0, 0, 0], ["Co", "4c", 0.25, 0.25, 0.25], ["Co", "16e", 0.6262, 0.6262, 0.6262], ["S", "16e", 0.3865, 0.3865, 0.3865], ["S", "16e", 0.8566, 0.8566, 0.8566]], "relaxed_in": "r²SCAN", "starting_structure": "a guess, made by putting other elements into a known structure and scaling its cell"}, "ground_state": {"method": "r²SCAN", "program": "dft", "energy_above_hull_meV_per_atom": 20, "magnetic_order": "ferromagnetic"}, "notes_on_the_results": {"notes": ["The zone's boundary is listed only where a wave doubles the cell. The softest mode there has 37% of its kinetic energy on Ag, 32% on S and 31% on Co, and moves the atoms mostly across the wavevector. Ag moves furthest.", "The forces are those of its calculated ferromagnetic order at 0 K.", "The remaining notes are on the crystal's structure and ground state.", "The Co ions lie on a symmetry axis and, by a rough count from the net moment, may have their d level partly filled. Uniform strains that split it led to no clearly lower state, but no run started from a Jahn–Teller distortion that alternates from ion to ion. So r²SCAN could have missed a gap that needs such a distortion, or an order of the orbitals or charges."]}, "run_times": {"this_property": ["r²SCAN single point (14 atoms, 6×6×6 k-mesh, spin-polarised): 27 s on 4 vCPUs (AMD EPYC).", "r²SCAN single point, 24 runs (spin-polarised): from 35 s (14 atoms, 6×6×6 k-mesh) to 2.5 min (28 atoms, 108 k-points) on 16 vCPUs (AMD EPYC), summing to 34 min.", "phonopy, phonon spectrum and thermal properties from given force constants (14 atoms): 2 s on 4 vCPUs (AMD EPYC).", "phonopy, phonon density of states from given force constants (14 atoms): 1 s on 4 vCPUs (AMD EPYC).", "phonopy, phonon dispersion from given force constants (14 atoms): 1 s on 4 vCPUs (AMD EPYC).", "Together these used 9.2 vCPU-hours."]}}